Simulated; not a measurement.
{"formula": "In5GaS6", "space_group": "P2_1/m", "property": "lattice thermal conductivity", "of": {"temperature_K": 300}, "method": {"name": "harmonic phonons by finite displacements in r²SCAN", "program": "Our DFT code for the forces and phonopy 4.13 for the interpolation, with our own scripts for the force constants and sums", "known_error": "In our tests of r²SCAN, 11 of 136 crystals with a measured structure had an imaginary mode, and in 7 crystals whose lowest mode was at 20i to 73i cm⁻¹, VASP's lay within 9 cm⁻¹ of it."}, "notes": ["Wavevectors q are in the reciprocal axes of the conventional cell.", "The remaining notes are on the crystal's structure and ground state.", "The gap in r²SCAN is typically 20 to 30% too narrow, by our tests."], "structure": {"cell": {"a": 8.831, "b": 3.923, "c": 17.421, "beta": 93.78}, "sites": [["In", "2e", 0.0364, 0.25, 0.1251], ["In", "2e", 0.1116, 0.25, 0.6182], ["In", "2e", 0.3124, 0.25, 0.5005], ["In", "2e", 0.657, 0.25, 0.9514], ["In", "2e", 0.7582, 0.25, 0.1863], ["Ga", "2e", 0.3311, 0.25, 0.2907], ["S", "2e", 0.0588, 0.25, 0.3646], ["S", "2e", 0.1649, 0.25, 1.0007], ["S", "2e", 0.3124, 0.25, 0.7326], ["S", "2e", 0.5342, 0.25, 0.087], ["S", "2e", 0.5965, 0.25, 0.5762], ["S", "2e", 0.7945, 0.25, 0.8212]], "relaxed_in": "r²SCAN", "starting_structure": "a guess, made by putting other elements into another crystal's structure, and relaxing or resizing it with learned potentials"}, "values": {"conductivity_W_per_m_K": null}, "ground_state": {"method": "r²SCAN", "program": "our DFT code", "energy_above_hull_meV_per_atom": 79, "magnetic_order": "none"}, "notes_on_the_results": {"notes": ["No conductivity was calculated, since the Boltzmann equation needs every phonon to be real.", "There are imaginary modes at 4 of the 8 wavevectors that were calculated. The lowest calculated mode is 18i cm⁻¹ at q = (1/2, 0, 1/2). It has 90% of its kinetic energy on Ga, and moves the atoms mostly along b. Ga moves furthest. So the crystal would probably distort at 0 K, unless zero-point motion prevents it. Heat can make such a structure stable, which harmonic phonons can't show."]}, "run_times": {"this_property": ["Our DFT code, r²SCAN single point, 193 runs: from 16 s (24 atoms, 64 k-points) to 2.4 min (48 atoms, 32 k-points) on 16 vCPUs, summing to 2.7 h.", "Our DFT code, r²SCAN DFPT permittivity and Born charges with their ground state (24 atoms, 42 k-points, further k-points of its own for the field's response): 3.2 min on 16 vCPUs (Intel Xeon).", "phonopy, phonon spectrum and thermal properties from given force constants (24 atoms): 5 s on 4 vCPUs (AMD EPYC).", "phonopy, phonon density of states from given force constants (24 atoms): 2 s on 4 vCPUs (AMD EPYC).", "Together these used 45 vCPU-hours."]}}